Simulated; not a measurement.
{"reaction": "YCl3 + Si2Cl6 → Y(SiCl3)Cl2 + SiCl4", "what": "Silylation in the gas: Cl on Y changes places with SiCl3 on the Si of Si2Cl6.", "about": "One reaction of two uncharged molecules in the gas. The first is a precursor for atomic layer or chemical vapour deposition, a fragment of one or the product of its earlier exchanges, and the other a co-reactant, etchant, by-product or radical that it may meet. Such reactions run where doses overlap, and are only analogues of those on a surface. The reaction was listed by rule, so the same pair may react faster in another way, and its molecules may never have been made. Each is taken as a monomer, though some, such as BH3 and many of Al's, dimerise. Formulas show which atoms are joined, and no multiple bonds.", "method": {"program": "PySCF 2.15.1, in Gaussian basis sets with density fitting. Elements beyond Kr have scalar-relativistic core potentials, and lighter ones no relativity.", "search": "The learned potential OrbMol-v2 searched each molecule's shapes, conformers and spins. It sought the path from random guesses with the bonds half made, and by drawing the free molecules together, and followed each saddle down on both sides. Isomers of one complex are taken to interconvert freely.", "structures": "The lowest few forms of each molecule and the lowest path's saddles were relaxed in ωB97X-D3(BJ), in def2-TZVP with def2-SVP on C and H. So were that path's intermediates, and the reactants' complex and the deepest one where the potential binds them by over 34 kJ/mol, in one whole spin. That functional also gave the harmonic vibrations (by finite differences), the dipoles, the Mayer bond orders and the Hirshfeld charges, whose free atoms are spherical, spin-restricted Hartree–Fock ones.", "energies": "Single points on those structures in def2-TZVPD, with no counterpoise correction. ωB97M-V is the main method, and each molecule has the spin that is lowest in it. Open shells are unrestricted, and so is a singlet saddle, pair's complex or molecule with a partly filled d shell, where ωB97X-D3(BJ) finds that lower. Those states were tested for stability only in that functional, from which the others start. The d⁰ molecules of Cr, Ru and Os were tested too, unless a doubt says otherwise, but are taken as open shells only where all four functionals prefer that by 8 kJ/mol or more, since exact exchange favours it. Other singlet molecules are restricted and untested. r²SCAN has no exact exchange, and usually puts barriers too low. Spin–orbit coupling is left out, but for the levels of free O, OH and halogen atoms, which are from separate first-order PBE0 runs in our DFT code.", "CCSD(T)": "On restricted Hartree–Fock orbitals with a frozen core, in def2-TZVPP, plus MP2's change on going to def2-QZVPP. It isn't extrapolated to a complete basis. Transition metals' outer s and p shells, and the d shells of Ga to Br and In to I, are correlated in these valence bases with no counterpoise correction, which overbinds their saddles and complexes (by up to 26 kJ/mol, or 39%, in a few tests in MP2).", "thermal_terms": "Ideal gases at 1 bar, of rigid rotors with unscaled harmonic vibrations, each in one conformer. The entropy of modes under about 100 cm⁻¹ is damped by Grimme's formula. All the methods share these terms.", "rates": "Transition-state theory from the free reactants over each saddle, with Eckart's tunnelling. That is in series with their meeting, as hard spheres 5 Å across, and with the products' parting, by detailed balance with such a meeting (or for a single product, with its falling apart at kT/h). They're forward rates, in the limit of high pressure, with any complex in a steady state. An error of 10 kJ/mol changes one eightfold at 300 °C. The shared entropies' error can be tenfold too, and isn't in the spread."}, "known_errors": ["Against measurements on small molecules, ωB97M-V missed three of our five marks. Its reaction enthalpies are off by 7 kJ/mol on average (8%) in 27 cases with no transition metal, which passed, and by 20 (24%) in 14 with one, which missed. Its 16 rates of abstraction are off threefold on average, which passed. Its 12 other rates are off twentyfold, and their changes between like cases by 106%, which missed. The worst are its only two of transition metals: Ti(NMe2)4 with NH3 is ten million times too slow, for no known reason, and Fe(CO)4 with H2, which changes spin, 20,000 times too fast. Its 20 activation energies are off by 7 kJ/mol (42%), which missed. In that order CCSD(T), which lacks that Ti case, is off by 6%, 16%, elevenfold, eightfold and 21%. Four more cases have no calculated rate. Nearly all the rates are of silanes and germanes, and none is of Mo, W, Ru, Rh or Ir, nor of an exchange between centres, a silylation, an addition to an oxo or a transfer of O.", "In 47 random cases with a rate, most of them small, a separate search from other random starts gave one over ten times higher in 1 (2%), by 300,000 times, and over ten times lower in 2.", "DFT refines only the potential's lowest saddle for a stage, unless that fails. "], "molecules": {"YCl3": {"spin": "singlet", "reacting_bonds": ["Y–Cl 2.43 Å, order 1.02"], "charges_e": ["Y +0.87"], "dipole_D": 0.06, "symmetry_number": 6}, "Si2Cl6": {"spin": "singlet", "reacting_bonds": ["Si–Si 2.31 Å, order 0.90"], "charges_e": ["Si +0.24"], "dipole_D": 0.0, "symmetry_number": 6}, "Y(SiCl3)Cl2": {"spin": "singlet", "reacting_bonds": ["Y–Si 2.80 Å, order 0.58"], "charges_e": ["Y +0.68"], "dipole_D": 1.1, "symmetry_number": 1}, "SiCl4": {"spin": "singlet", "reacting_bonds": ["Si–Cl 2.02 Å, order 1.25"], "charges_e": ["Si +0.34"], "dipole_D": 0.01, "symmetry_number": 12}}, "reaction_enthalpy_at_298_K_kJ_mol": {"ωB97M-V": 52.9, "PW6B95-D3(BJ)": 54.4, "PBE0-D3(BJ)": 62.0, "r²SCAN-D4": 62.2, "CCSD(T)": 57.3, "range": "9.3 kJ/mol, 16% of their mean size", "signs": "agree"}, "of_which_zero_point_kJ_mol": -0.7, "reaction_entropy_at_298_K_J_mol_K": 7.0, "ωB97M-V_reaction_free_energy_at_1_bar_kJ_mol": {"100 °C": 50.0, "200 °C": 48.9, "300 °C": 47.6, "400 °C": 46.3}, "paths": [{"whole_spin": "singlet", "tries": 240, "path": "The lowest found. A lower one may exist.", "stages": [{"saddle_between": "the reactants' complex and the products' complex, by descents in DFT", "imaginary_mode_cm-1": "101i", "enthalpy_over_the_free_reactants_at_298_K_kJ_mol": {"ωB97M-V": 51.1, "PW6B95-D3(BJ)": 39.6, "PBE0-D3(BJ)": 49.6, "r²SCAN-D4": 58.6, "range": "19.0 kJ/mol, 38% of their mean size", "signs": "agree"}, "of_which_zero_point_kJ_mol": 2.5, "entropy_at_298_K_J_mol_K": -187.1, "parting": ["Y–Cl 2.94 Å, order 0.24", "Si–Si 2.90 Å, order 0.37"], "forming": ["Y–Si 2.91 Å, order 0.35", "Si–Cl 2.07 Å, order 1.08"], "other_bonds_between_the_two": ["Y–Cl 2.74 Å, order 0.34", "Y–Cl 2.64 Å, order 0.49"], "charge_on_the_first_reactants_atoms_e": -0.12, "structure_Å": "Y 0.00 0.00 0.00; Cl -0.53 -2.01 2.07; Cl -2.44 0.07 -0.01; Cl 0.95 0.97 -2.01; Cl 3.00 -3.01 2.13; Si 1.19 -2.81 1.24; Cl 1.24 -2.32 -0.78; Cl 0.61 -4.77 1.13; Si 2.13 -0.17 1.98; Cl 0.95 1.70 1.77; Cl 2.08 -0.34 4.02; Cl 4.01 0.42 1.45"}], "lowest_complexes_found": [{"what": "the reactants' complex", "enthalpy_over_the_free_reactants_at_298_K_kJ_mol": {"ωB97M-V": -61.9, "PW6B95-D3(BJ)": -67.0, "PBE0-D3(BJ)": -59.4, "r²SCAN-D4": -55.7, "range": "11.3 kJ/mol, 19% of their mean size", "signs": "agree"}, "entropy_at_298_K_J_mol_K": -173.0, "parting": ["Y–Cl 2.47 Å, order 0.89", "Si–Si 2.33 Å, order 0.90"], "forming": ["Y–Si 4.02 Å, order 0.00", "Si–Cl 3.50 Å, order 0.05"], "other_bonds_between_the_two": ["Y–Cl 2.88 Å, order 0.26", "Y–Cl 2.88 Å, order 0.27"], "charge_on_the_first_reactants_atoms_e": -0.35}]}], "rates": {"°C": [100, 200, 300, 400], "log10_rate_constant_cm3_per_molecule_and_s": {"ωB97M-V": [-23.4, -21.7, -20.5, -19.7], "PW6B95-D3(BJ)": [-21.8, -20.4, -19.5, -18.8], "PBE0-D3(BJ)": [-23.2, -21.5, -20.4, -19.6], "r²SCAN-D4": [-24.4, -22.5, -21.2, -20.3], "range": [2.6, 2.1, 1.7, 1.5]}, "ωB97M-V_log10_chance_per_collision": [-13.7, -12.1, -11.0, -10.2], "ωB97M-V_limited_at_300_°C_by": "a saddle", "ωB97M-V_tunnelling_factor_at_the_highest_saddle": [1.0, 1.0, 1.0, 1.0]}, "notes_on_the_results": {"doubts": ["In the product an atom bridges the metal and a Si (Si–Cl 2.34 Å, order 0.66), which its formula doesn't show."]}, "run_times": ["search over shapes, conformers and spins, with the learned potential OrbMol-v2, 4 runs (4 to 8 atoms): 10 to 30 s each on 4 vCPUs (AMD EPYC, Intel Xeon).", "ωB97X-D3(BJ) relaxations and vibrations, and single points in four functionals, in PySCF, 5 runs (4 to 8 atoms): 78 to 576 s each on 8 vCPUs (AMD EPYC, Intel Xeon).", "search for a reaction's path, with the learned potential OrbMol-v2, 2 runs (12 atoms): 397 to 470 s each on 16 vCPUs (AMD EPYC, Intel Xeon).", "ωB97X-D3(BJ) saddle search and vibrations, and single points in four functionals, in PySCF (12 atoms): 11,311 s on 32 vCPUs (AMD EPYC).", "ωB97X-D3(BJ) relaxation of a complex, its vibrations, and single points in four functionals, in PySCF (12 atoms): 2,498 s on 32 vCPUs (AMD EPYC).", "CCSD(T) in a triple-zeta basis, and MP2 in that and a quadruple-zeta one, in PySCF, 2 runs (4 to 5 atoms): 117 to 164 s each on 8 vCPUs (AMD EPYC).", "CCSD(T) in a triple-zeta basis, and MP2 in that and a quadruple-zeta one, in PySCF, 2 runs (7 to 8 atoms): 721 to 1,452 s each on 16 vCPUs (AMD EPYC)."]}